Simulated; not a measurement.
{"material": "P6/mmm TaB₂(10-12) on P-4m2 InGaSb₂(001) [zincblende (100)]", "family": "metals on semiconductors and insulators", "design": {"substrate": "InGaSb2", "film": "TaB2", "fit": 1}, "method": "One abrupt interface between two stoichiometric slabs in vacuum, at 0 K, with the film strained to the substrate. Indices are on the axes of each space group's standard setting. Each crystal was relaxed beforehand in r²SCAN+rVV10 in VASP. The learned potential PET-MAD ranked its faces and endings, and with D3 chose the arrangement, and but for magnetic metals and some other magnets set the film's thinning and inner displacements and each slab's far face, which DFT holds as they are. r²SCAN+rVV10 in our DFT code (PAW, 480 eV, dipole correction) relaxed up to 6 Å on each side of the interface, and the same atoms of each slab alone, for up to three pairs of endings. The values are those of the pair with the highest work of separation less the cost of its two cuts, which is the potential's less what the bare slabs gain in DFT. Band edges are those of the unstrained bulk crystals in HSE06, plus any spin–orbit shift from r²SCAN in VASP, lined up by the atoms' potentials in each slab's middle, and followed to the interface along any field there.", "check_against_measurements": {"summary": "The barriers were compared with published measurements on 249 pairs, whatever face was measured and with a pair's two barriers related by its measured gap, and were 0.45 eV off for electrons and 0.53 for holes (root mean square), with the largest misses on wide gaps. Their differences between two substrates under one metal beat predicting none, though for electrons only narrowly without the gaps of over 5 eV, but those between two metals on one substrate didn't: they were 0.44 eV off against 0.38, though 70% of those measured at 0.2 eV or more had the right sign. The works were compared with those of 62 pairs, mostly from liquid drops on ceramics or glass and then raised by 28% (the median by which the solid metals' calculated surface energies exceed their liquids' measured surface tensions), and were 0.76 J/m² too high on average, most of all on nitrides, SiC and diamond, and their differences were worse than predicting none (1.04 against 0.54 J/m²). The dipole is unchecked. Where two metals' barriers were calculated to differ by 0.65 eV or more, the measured difference was typically a third of that, so a ranking of metals is the calculation's, and may not hold in real contacts. The 25 electron barriers that were calculated at 0.6 eV or less, with 1.5 eV or more for holes, were 0.5 eV too low on average. About a fifth of the library was added after this comparison: most of its magnets, ordered alloys and semimetals, every crystal of over 24 atoms, and those with Pr, Nd or a noble gas. Eleven electron barriers with those metals, seven of them Cr's, were then 0.77 eV off, or 0.43 without Cr on BN, which was 2.2 eV too low. Three more were stopped unfinished.", "properties": {"electron barrier": {"bar": "missed, with an error in a change of substrate of 0.63 eV, against a bar of 0.40 and 1.31 for predicting no change", "least_change_taken_as_resolved": "0.65 eV"}, "hole barrier": {"bar": "missed, with an error in a change of substrate of 0.80 eV, against a bar of 0.40 and 1.71 for predicting no change", "least_change_taken_as_resolved": "0.8 eV"}}, "failed": {"a barrier's change between two metals on one substrate": "an error of 0.44 eV, against a bar of 0.40 and 0.38 for predicting no change", "work of separation": "an error in a change of 1.04 J/m², against a bar of 0.45 and 0.54 for predicting no change"}}, "warnings": ["Under this face, InGaSb₂'s ordered cell has planes with unlike shares of In and Ga, where a random alloy's are alike. So its bare levels and the values belong to this ordering and ending, and needn't be the alloy's.", "InGaSb₂ is a small ordered cell, which stands for a crystal whose mixed atoms are usually disordered. Its gap and band edges may differ from a random one's by a few tenths of an eV.", "Nothing tests how far the two crystals would react in time, or whether this interface could be grown. Other faces, endings or oxygen contents can give very different values."], "caution": "Some of these results are doubtful; see the notes after them.", "substrate": {"formula": "InGaSb2", "space_group": "P-4m2", "lattice_lengths_A": [4.445, 4.445, 6.388], "face": "(001)", "cells_in_the_ending": 2, "outer_planes_before_relaxing": "Ga, Sb₂ at 1.5 Å", "on_the_relaxed_bare_face": "each element's outermost atom lies at a depth of 0.0 Å for Sb, 0.0 Å for Ga and 1.8 Å for In", "hse06_gap_eV": 0.11, "r2scan_rvv10_gap_without_spin_orbit_coupling_eV": 0.06, "spin_orbit_coupling_included": true, "bare_ionisation_energy_eV": 4.37, "bare_electron_affinity_eV": 4.26}, "film": {"formula": "TaB2", "space_group": "P6/mmm", "lattice_lengths_A": [3.082, 3.082, 3.31], "face": "(10-12)", "cells_in_the_ending": 1, "outer_planes_before_relaxing": "Ta, B at 0.5 Å, B at 0.9 Å, Ta at 1.4 Å", "on_the_relaxed_bare_face": "each element's outermost atom lies at a depth of 0.0 Å for Ta and 0.1 Å for B", "note": "The lattice lengths are the unstrained crystal's, and the bare levels the strained film's.", "bare_work_function_eV": 4.1}, "fit": "2 cells of TaB₂(10-12) on 2 of InGaSb₂(001), with [10-1-1] along [110], in 39.5 Å² and 80 atoms; the film is strained by +2.0% and +0.1% in the plane and −0.4% along its normal", "values": {"electron_barrier_eV": -0.22, "hole_barrier_eV": 0.33, "work_of_separation_J_per_m2": 2.21, "shortest_distance_across_A": 2.28, "interface_dipole_eV": 0.06}, "standard_errors": {"electron_barrier_eV": 0.23, "hole_barrier_eV": 0.23, "interface_dipole_eV": 0.23, "shortest_distance_across_A": 0.14}, "definitions": {"electron_barrier_eV": "The substrate's conduction edge less the Fermi level.", "hole_barrier_eV": "The Fermi level less the substrate's valence edge.", "work_of_separation_J_per_m2": "The energy to part the interface into two relaxed slabs, with the film still strained.", "shortest_distance_across_A": "The shortest distance between an atom of the substrate and one of the film.", "interface_dipole_eV": "How far joining raises the film's levels against the substrate's, from where a common vacuum level puts them.", "standard_errors": "Rough allowances for tied endings, a field in a slab, charge in r²SCAN's bands or a semimetal's gap on the k-mesh. They aren't statistical, and leave out the method's own error."}, "search": ["the learned potential PET-MAD, with D3's dispersion, relaxed 32 placings of 4 pairs of endings, and has a work of separation of 2.29 J/m² for this one", "InGaSb₂(001) is made neutral by a partly filled outer plane, and ends, before relaxing and in 2 cells of its face, in Ga, Sb₂ at 1.5 Å", "TaB₂ ends, before relaxing and in one cell of its face, in Ta, B at 0.5 Å, B at 0.9 Å, Ta at 1.4 Å", "InGaSb₂'s indices are on its ordered cell's axes, and its (001) is the (100) face of its parent zincblende"], "other_endings": ["in the same DFT with InGaSb₂ ending in In, Sb₂ at 1.7 Å, which ranks 0.04 J/m² behind: electron barrier −0.11 eV, hole barrier 0.22 eV, dipole +0.21 eV and work of separation 2.21 J/m², with a bare ionisation energy of 4.11 eV for InGaSb₂ and B–In nearest across (its joined cell's furthest atom, of In, moved 1.47 Å; less sure, for charge in r²SCAN's own bands, a negative barrier, a rearranged joined cell and a rearranged bare slab)", "in the same DFT with TaB₂ ending in B, B at 0.5 Å, Ta at 0.9 Å, B at 1.4 Å, which ranks 0.86 J/m² behind: electron barrier −0.16 eV, hole barrier 0.27 eV, dipole +0.92 eV and work of separation 1.34 J/m², with a bare work function of 5.02 eV for TaB₂ and B–Ga nearest across (its joined cell's furthest atom, of Ga, moved 0.55 Å; less sure, for charge in r²SCAN's own bands, a negative barrier and a rearranged bare slab)", "another pair of endings ties with the first, in this ranking or in the potential's alone, so its values could have come first"], "bonding": "shortest distance across 2.28 Å (B–Ga, the film's atom first); contacts within 1.17 times their covalent radii and 0.7 Å of both atoms' shortest: B–Ga 2.5 per nm² at 2.28 Å, Ta–Ga 5.1 per nm² at 2.70–2.88 Å, Ta–Sb 12.7 per nm² at 2.91–3.60 Å", "structure": {"cell_A": [[4.445, 4.445, 0.0], [-4.445, 4.445, 0.0], [0.0, 0.0, 50.4]], "symbols": "Ga Sb Sb In In Sb Sb Ga Ga Sb Sb In In Sb Sb Ga Ga Sb Sb In In Sb Sb Ga Ga Sb Sb In In Sb Sb Ga B B Ta B B Ta B B Ta B B Ta B B Ta B B Ta B B Ta B B Ta B B Ta B B Ta B B Ta B B Ta B B Ta B B Ta B B Ta B B Ta", "substrate_atoms": 32, "positions_from_the_learned_potential_A": [[2.22, 2.22, 7.57], [2.22, 4.73, 7.58], [-2.22, 4.17, 7.57], [0.0, 0.0, 9.36], [-0.0, 4.45, 9.36], [-0.0, 6.67, 11.1], [0.01, 2.23, 11.1], [2.22, 2.22, 12.56], [-2.22, 2.22, 12.56], [2.22, 4.44, 14.05], [-2.22, 4.44, 14.05], [0.0, 0.0, 15.76], [0.0, 4.44, 15.76], [0.0, 6.67, 17.47], [0.0, 2.22, 17.47], [2.22, 2.22, 18.95], [-2.22, 2.22, 18.95], [2.22, 4.44, 20.44], [-2.22, 4.44, 20.44], [0.0, 0.0, 22.15], [0.0, 4.44, 22.15], [0.0, 6.67, 23.85], [0.0, 2.22, 23.85], [2.22, 2.22, 25.34], [-2.22, 2.22, 25.34], [2.23, 4.46, 26.8], [-2.22, 4.43, 26.85], [4.42, 4.44, 28.54], [0.05, 4.32, 28.52], [-0.19, 6.58, 30.19], [0.21, 2.19, 30.46], [-2.28, 3.01, 31.29], [-3.6, 5.21, 42.83], [0.29, 2.43, 42.58], [3.13, 5.28, 42.01], [1.4, 3.55, 41.79], [0.82, 5.18, 41.34], [-3.06, 5.75, 40.66], [-0.33, 8.48, 40.24], [-0.88, 1.27, 39.78], [1.88, 4.03, 39.34], [0.21, 2.35, 38.85], [-0.36, 4.01, 38.39], [-4.27, 4.54, 37.94], [-1.52, 7.3, 37.48], [2.35, 4.5, 37.02], [0.66, 2.81, 36.52], [-1.02, 1.13, 36.06], [-1.59, 2.78, 35.61], [-1.07, 7.76, 35.17], [-2.73, 6.09, 34.65], [1.15, 3.3, 34.18], [-0.53, 1.59, 33.78], [2.28, 4.41, 33.11], [1.65, 6.02, 32.93], [-0.01, 4.44, 32.46], [-1.38, 2.99, 42.83], [-1.93, 4.66, 42.58], [0.91, 7.5, 42.01], [-0.82, 5.77, 41.79], [-1.41, 7.41, 41.34], [-0.84, 3.53, 40.66], [1.89, 6.26, 40.24], [-3.11, 3.49, 39.78], [-0.34, 6.25, 39.34], [-2.02, 4.58, 38.85], [-2.59, 6.23, 38.39], [-2.05, 2.32, 37.94], [0.71, 5.07, 37.48], [0.13, 6.72, 37.01], [-1.56, 5.03, 36.53], [-3.24, 3.35, 36.08], [-3.81, 5.01, 35.62], [1.18, 5.53, 35.17], [-0.5, 3.86, 34.66], [-1.07, 5.52, 34.23], [-2.76, 3.84, 33.82], [0.04, 6.63, 33.29], [-0.55, 8.24, 32.92], [-2.13, 6.62, 32.44]], "relaxed_positions_A": [[2.22, 2.22, 7.57], [2.22, 4.73, 7.58], [-2.22, 4.17, 7.57], [0.0, 0.0, 9.36], [0.0, 4.45, 9.36], [-0.0, 6.67, 11.1], [0.01, 2.23, 11.1], [2.22, 2.22, 12.56], [-2.22, 2.22, 12.56], [2.22, 4.44, 14.05], [-2.22, 4.44, 14.05], [0.0, 0.0, 15.76], [0.0, 4.44, 15.76], [0.0, 6.67, 17.47], [0.0, 2.22, 17.47], [2.22, 2.22, 18.95], [-2.22, 2.22, 18.95], [2.22, 4.44, 20.44], [-2.22, 4.44, 20.44], [0.0, 0.0, 22.15], [0.0, 4.44, 22.15], [0.0, 6.67, 23.85], [0.0, 2.22, 23.85], [2.22, 2.22, 25.34], [-2.22, 2.22, 25.34], [2.26, 4.47, 26.77], [-2.21, 4.44, 26.87], [4.42, 4.46, 28.55], [0.09, 4.4, 28.5], [-0.16, 6.63, 30.22], [0.25, 2.27, 30.4], [-2.24, 3.04, 31.32], [-3.65, 5.14, 42.84], [0.24, 2.36, 42.59], [3.09, 5.21, 42.02], [1.36, 3.47, 41.8], [0.77, 5.11, 41.35], [-3.11, 5.68, 40.67], [-0.38, 8.41, 40.25], [-0.93, 1.19, 39.79], [1.83, 3.95, 39.36], [0.16, 2.28, 38.86], [-0.41, 3.94, 38.4], [-4.32, 4.47, 37.95], [-1.55, 7.24, 37.5], [2.32, 4.44, 37.04], [0.64, 2.76, 36.56], [-1.04, 1.08, 36.07], [-1.61, 2.73, 35.62], [-1.08, 7.7, 35.21], [-2.75, 6.04, 34.64], [1.14, 3.25, 34.18], [-0.55, 1.55, 33.83], [2.28, 4.37, 33.11], [1.64, 5.98, 32.92], [0.01, 4.41, 32.48], [-1.42, 2.92, 42.84], [-1.98, 4.58, 42.59], [0.87, 7.43, 42.02], [-0.87, 5.7, 41.8], [-1.45, 7.34, 41.35], [-0.88, 3.46, 40.67], [1.84, 6.19, 40.25], [-3.15, 3.42, 39.79], [-0.39, 6.18, 39.36], [-2.06, 4.5, 38.86], [-2.63, 6.16, 38.4], [-2.1, 2.25, 37.95], [0.68, 5.01, 37.5], [0.1, 6.66, 37.03], [-1.59, 4.98, 36.55], [-3.26, 3.3, 36.1], [-3.84, 4.96, 35.62], [1.16, 5.48, 35.2], [-0.52, 3.82, 34.68], [-1.09, 5.46, 34.23], [-2.79, 3.78, 33.85], [0.03, 6.59, 33.31], [-0.55, 8.21, 32.92], [-2.1, 6.59, 32.41]], "largest_force_eV_per_A": 0.026}, "notes_on_the_results": {"known_limit": "Against measurements of liquid metals on crystals with a gap, this method's works of separation did worse than predicting no change. They are those of ideal, clean faces, and can be many times the measured ones, above all on diamond, SiC and nitrides. ", "warnings": ["InGaSb₂'s bare levels, and so the dipole, are those of its partly filled plane, and may be far from a real surface's. So may the line-up, where the crystals hardly bond.", "r²SCAN inverts InGaSb₂'s bands, at least with spin–orbit coupling, so its shifts are those of its p and s levels at Γ, which were told apart once beforehand. Its edges are less sure for that.", "The Fermi level has reached r²SCAN's own conduction band, whose carriers hold it back, so the barriers are less sure. The edges are read just behind the relaxed atoms.", "A negative barrier's size isn't reliable, since the edges were corrected after the charge had settled, and the k-mesh misses the band's extremum. It means that there is little or no barrier, and that the other is about the gap.", "Alone, the slab of InGaSb₂ has rearranged, moving an atom of Ga by 1.4 Å. Its bare levels are that slab's, and the work is measured against it."]}, "run_times": ["structure search with the learned potential PET-MAD and D3 (80 atoms): 212 s on 16 vCPUs (Intel Xeon).", "r²SCAN+rVV10 potentials and edges of a bulk crystal in our DFT code (4 atoms): 4 s on 16 vCPUs (AMD EPYC).", "HSE06 band edges of a bulk crystal in our DFT code (4 atoms): 6 s on 16 vCPUs (AMD EPYC).", "r²SCAN+rVV10 relaxation of a slab in our DFT code, 7 runs (32 to 80 atoms): 64 to 755 s each on 16 vCPUs (Intel Xeon).", "r²SCAN+rVV10 single point of a slab in our DFT code, 7 runs (32 to 80 atoms): 68 to 336 s each on 16 vCPUs (Intel Xeon)."]}